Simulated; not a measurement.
{"property": "local vibrational modes of a defect", "host": "orthorhombic Si₂N₂O", "formula": "Si2N2O", "defect": "an interstitial H", "symbol": "H_i", "charge": "+1", "space_group_of_the_host": "Cmc2_1", "series": ["Local modes of an interstitial atom in orthorhombic Si₂N₂O", "Local modes of H_i in orthorhombic Si₂N₂O, by charge", "Local modes of H_i(+1) across hosts"], "method": "Every value is calculated by DFT, and not measured, in the plane-wave PAW program VASP 6.6.1, and is in the meta-GGA r²SCAN unless it's under another method's name. The cell has 80 sites, on the lattice of r²SCAN in our DFT code, with one mean-value k-point, a cutoff of 500 eV and the PAW files H_GW, N_GW_new, O_GW_new and Si. Its charge has a uniform background, and its forces no correction for that. Each run began with a rough one in PBEsol, from neutral atoms, whose mismatch in charge can set off a BRMIX warning there. The form and spin that it starts from were the lowest at this charge in HSE06, in a search of many sites, shapes and spins in our DFT code, on an earlier build, in which this charge is stable for some Fermi levels. That leaves out states whose carrier spreads into the host's bands. Such a search misses a lower form in about 4% of cases. r²SCAN relaxed that start, and moved the light atom (H#1) by ±0.02 Å along three axes. The other force constants began as the perfect supercell's in r²SCAN, with guessed springs for new bonds. Those that a local mode needs were then calculated, by further moves along it, until at least 95% of it lay along calculated moves. That analysis is by our own code. To compare methods, the screened hybrid HSE06 and the GGAs PBEsol and RPBE were each set to relax the defect in that cell, and to move it there along the highest of those modes, up to three (only the highest of a degenerate set), allowing for a small change in their shape. All keep that one lattice. Each method's own would change its values. A stretch's anharmonic levels solve Schrödinger's equation on r²SCAN's curve along that mode alone. That leaves out its coupling to bends, rotation and the neighbours' own motion, which matters most for H between two atoms or in a strong hydrogen bond. There is no dispersion term, spin–orbit coupling, temperature or zero-point expansion of the lattice.", "lab_check": "For modes of H, r²SCAN passed a check against 43 measured lines, mostly stretches, in Si, Ge, III–V and II–VI compounds and oxides. Taking the anharmonic fundamental where one is given, it was 3.3% off on average and 12% at worst, and its changes between defects in one host were 15% off, with the right sign in all 61 that were over 3%. Ten of those stretches have only a harmonic value, which was 5% too high on average. With the same anharmonic shifts, HSE06 was about 4% off (mostly too high), PBEsol 6% (mostly too low) and RPBE 3%. Over both H and heavier atoms, 45 isotope shifts were 4.6% off. Most of the measured lines were read in abstracts, reviews and tables, and no mode in a gap of the host's bands was among them.", "known_error": "In 95 defects in oxides, nitrides and other crystals with wide gaps, a cell of about twice this size changed local modes by 0.5% on average and 2.6% at most, but for one that relaxed otherwise. A 2×2×2 k-mesh changed those of about 120 defects by 0.2% on average and 3% at most. Harder PAW files at 950 eV changed 115 defects' modes by 0.5% on average and 7% at most. Moving every atom changed three defects' by at most 0.2%. A mode near a band's edge can count as local in one cell and not in another, and one can be missed if it's weakly localised, above all in a gap, or if it lies mostly on a displaced neighbour. Under 1,000 cm⁻¹ HSE06's values, which come from its forces, are now and then rough. ", "definitions": "A local mode here lies outside the perfect crystal's phonon bands (over 1% above their top, or in a gap and 2.5% clear of them), and has at least 30% of its kinetic energy on the light atoms and their neighbours. The defect's other atoms may have modes of their own, which are given apart, and only where they were calculated and lie over 2% above the bands. The point group is that of the atoms within about 3 Å of the defect, to 0.05 Å. Modes that it makes degenerate are given as one, at their mean, since the cell's shape and its k-points can split them, and can lower the point group too. Wavenumbers are harmonic unless they're called anharmonic, and are for each element's commonest isotope. Whether a mode shows in infrared absorption or Raman scattering isn't calculated. A light atom's force constants and own wavenumbers are with every other atom held, along its three principal axes, and aren't lines of a spectrum. Its quartiles are those of the wavenumbers among which its kinetic energy along that axis is shared once all atoms move. Inside the host's bands these are rough, since they rest mostly on the perfect crystal's force constants, and are no sharp lines. A small v is a vacancy.", "structure_in_r²SCAN": {"shape": "One H lies between the sites, with 1 N at 1.04 Å.", "point_group": "C1", "atoms_Å": {"H#1": "0.000 0.000 0.000", "N#2": "-0.898 0.435 0.276", "O#3": "0.879 0.017 2.248"}, "largest_force_left_eV/Å": 0.006}, "electrons_in_r²SCAN": {"net_spin_μB": 0, "least_gap_within_one_spin_at_the_k_point_eV": 6.02, "energies_of_other_net_spins_above_it_unrelaxed_eV": {"2 μB": 6.02}}, "top_of_the_host's_phonon_bands_in_r²SCAN": "1209 cm⁻¹, from the force constants of a perfect cell of 160 sites. Those lack the long-range field of the longest longitudinal optical waves, which may lie higher, or in a gap. Without that field a gap among the optical bands can also close, and a mode in it then isn't listed.", "local_modes": [{"r²SCAN_wavenumber_cm⁻¹": 3256, "degeneracy": 1, "lies": "169% above the host's phonon bands", "motion": "It mainly stretches N#2–H#1.", "shares_of_its_kinetic_energy": {"H#1": 0.94, "N#2": 0.06}, "moves_for_a_longest_of_1": {"H#1": "0.87 -0.42 -0.27", "N#2": "-0.06 0.03 0.02"}, "changes_of_bonds_with_those_moves": {"H#1–N#2": 1.07}, "isotopes_in_r²SCAN": [{"change": "D in place of H at H#1", "wavenumber_cm⁻¹": 2375, "shift_cm⁻¹": -880.2, "ratio_of_H's_to_D's": 1.371}, {"change": "¹⁵N in place of ¹⁴N at N#2", "wavenumber_cm⁻¹": 3249, "shift_cm⁻¹": -6.8}], "anharmonic_in_r²SCAN": {"fundamental_cm⁻¹": 3109, "change_from_the_harmonic_%": -4.5, "first_overtone_cm⁻¹": 6070, "fundamental_with_D_cm⁻¹": 2298, "ratio_of_H's_to_D's": 1.353, "change_in_N#2–H#1_in_Å_and_energy_in_eV": ["-0.267 2.506", "-0.134 0.442", "0.000 0.000", "0.134 0.248", "0.267 0.769", "0.401 1.358"]}, "by_method_cm⁻¹": {"r²SCAN": 3256, "HSE06": 3313, "PBEsol": 3144, "RPBE": 3219}, "methods'_range_as_%_of_their_mean": 5.2}], "light_atoms_in_r²SCAN": [{"atom": "H#1", "neighbours_Å": {"N#2": 1.036}, "nearest_N_O_or_F_that_it_faces": "O#3, at 2.41 Å from it and 2.69 Å from N#2, with an angle of 94° at the H", "principal_axes": [{"axis": "-0.87 0.42 0.27", "force_constant_eV/Å²": 36.9, "own_wavenumber_cm⁻¹": 3154, "quartiles_cm⁻¹": [3260, 3260, 3260]}, {"axis": "0.50 0.71 0.49", "force_constant_eV/Å²": 4.61, "own_wavenumber_cm⁻¹": 1116, "quartiles_cm⁻¹": [1150, 1170, 1190]}, {"axis": "-0.02 -0.56 0.83", "force_constant_eV/Å²": 4.45, "own_wavenumber_cm⁻¹": 1096, "quartiles_cm⁻¹": [1130, 1150, 1160]}], "harmonic_zero_point_energy_saved_by_D_meV": 95}], "bonds_by_method_Å": {"H#1–N#2": {"r²SCAN": 1.036, "HSE06": 1.033, "PBEsol": 1.049, "RPBE": 1.04}, "H#1···O#3": {"r²SCAN": 2.414, "HSE06": 2.398, "PBEsol": 2.433, "RPBE": 2.461}}, "host_crystal": {"primitive_cell_Å": ["0.0000 0.0000 4.8559", "4.4423 2.7505 0.0000", "-4.4423 2.7505 0.0000"], "supercell_matrices": {"80 sites": [[0, 2, 0], [1, -1, -2], [-2, 1, 0]]}}, "run_times": ["r²SCAN relaxation, force constants and local modes, in VASP, in the small cell (81 atoms): 2,896 s on 16 vCPUs (AMD EPYC).", "HSE06 relaxation and displacements, in VASP, in the small cell (81 atoms): 514 s on 32 vCPUs (AMD EPYC).", "PBEsol relaxation and displacements, in VASP, in the small cell (81 atoms): 196 s on 16 vCPUs (Intel Xeon).", "RPBE relaxation and displacements, in VASP, in the small cell (81 atoms): 250 s on 16 vCPUs (AMD EPYC).", "r²SCAN single point at another spin, in VASP, in the small cell (81 atoms): 178 s on 16 vCPUs (AMD EPYC)."]}